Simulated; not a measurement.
{"series": "Adsorption of compounds of Ru on Ru(0001), with a quarter layer of O in hcp hollows (2×2), beyond DFT", "what_changes": "the ligands", "about": "These values are gathered from the members' own records, and the series may have further members that aren't given here. A pair of members is compared in the methods that have both. The methods disagree on it if two put it in opposite orders, each by more than any stated margin, and it's otherwise too close to tell if one is within that margin. Signs are counted likewise. A percentage is null where the mean size is within the margin. Agreement between methods doesn't show that they're right.", "quantities": [{"quantity": "adsorption energy, in eV", "methods_and_checks": ["Plane-wave PAW DFT, with one adsorbate in a periodic slab's cell. A learned potential proposed the poses, r²SCAN+rVV10 relaxed the best, and the other functionals took its lowest structure, which they relaxed again on metals and left as it was elsewhere, so another form may be lower in them. Each value is for the lowest structure found in which the adsorbate stays whole, counted from the clean slab and the free adsorbate, and is negative for binding. A member that reacted in every start, or in effect in its lowest structure, is missing. Reactions weren't searched for and no barrier was calculated, so a member with no remark on a lower product may be only metastable too. Members can also differ in their cell, as each one's coverage shows, and unlike surfaces in their slab's thickness and in how fully they're ended. The methods beyond DFT are single points on r²SCAN+rVV10's structures. The RPA takes the whole slab and PBEsol's orbitals, and rSE adds renormalised single excitations. A CCSD(T)-corrected value is RPA+rSE's on the slab, or failing that r²SCAN+rVV10's, plus CCSD(T)'s difference from it on a capped cluster."], "members": [{"member": "RuO4", "note": "1.0 per nm²; O bonded to the surface's Ru at 2.08 Å, with 2 Ru–O bonds much stretched; the search also met a lower product of a reaction, at -4.76 eV in r²SCAN+rVV10; in r²SCAN+rVV10 its class is unchecked against measurements; its own record has a doubt; in RPA its class is unchecked against measurements", "RPA": -3.52, "r²SCAN+rVV10": -3.77, "rev-vdW-DF2": -3.13, "vdW-DF2": -2.46}, {"member": "RuCp2", "note": "1.0 per nm²; C bonded to the surface's Ru at 2.37 Å; in r²SCAN+rVV10 its class is unchecked against measurements; in RPA its class is unchecked against measurements", "RPA": -0.76, "r²SCAN+rVV10": -1.08, "rev-vdW-DF2": -0.86, "vdW-DF2": -0.6}], "agreement": {"margin": 0.05, "all methods": {"on_each_member's_sign": {"agree": 2, "disagree": 0}, "on_each_pair's_order": {"agree": 1, "disagree": 0}}, "r²SCAN+rVV10 against RPA": {"on_each_member's_sign": {"agree": 2, "disagree": 0}, "on_each_pair's_order": {"agree": 1, "disagree": 0}, "mean_difference": -0.285, "mean_absolute_difference_as_percent_of_the_mean_size": 13.3, "mean_absolute_difference_in_changes_between_members_as_percent_of_their_mean_size": 2.5}, "rev-vdW-DF2 against RPA": {"on_each_member's_sign": {"agree": 2, "disagree": 0}, "on_each_pair's_order": {"agree": 1, "disagree": 0}, "mean_difference": 0.145, "mean_absolute_difference_as_percent_of_the_mean_size": 11.4, "mean_absolute_difference_in_changes_between_members_as_percent_of_their_mean_size": 17.8}, "vdW-DF2 against RPA": {"on_each_member's_sign": {"agree": 2, "disagree": 0}, "on_each_pair's_order": {"agree": 1, "disagree": 0}, "mean_difference": 0.61, "mean_absolute_difference_as_percent_of_the_mean_size": 28.5, "mean_absolute_difference_in_changes_between_members_as_percent_of_their_mean_size": 32.6}}}]}